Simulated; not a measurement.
{"formula": "KTaSi3O9", "space_group": "P-6c2", "property": "band gap", "method": {"name": "HSE06, without phonons or spin–orbit coupling, but for the values that name the coupling", "program": "dft"}, "notes": ["The change that spin–orbit coupling makes to the gap is from HSE06 made self-consistent with it."], "structure": {"cell": {"a": 6.783, "c": 9.838}, "sites": [["K", "2a", 0, 0, 0], ["Ta", "2c", "1/3", "2/3", 0], ["Si", "6k", 0.4525, 0.052, 0.25], ["O", "6k", 0.4184, 0.2739, 0.25], ["O", "12l", 0.0948, 0.429, 0.1151]], "relaxed_in": "r²SCAN", "starting_structure": "a guess, made by putting other elements into another crystal's structure, and relaxing or resizing it with learned potentials"}, "values": {"band_gap_eV": 6.06, "gap_type": "indirect, but nearly direct", "valence_top_at": "M", "conduction_bottom_at": "Γ", "least_direct_gap_eV": 6.08, "least_direct_gap_at": "M", "band_gap_with_spin_orbit_eV": 5.97, "gap_type_with_spin_orbit": "direct, or nearly so", "least_direct_gap_with_spin_orbit_eV": 5.97}, "ground_state": {"method": "r²SCAN", "program": "dft", "energy_above_hull_meV_per_atom": 0, "band_gap_eV": 4.88, "band_gap_with_spin_orbit_eV": 4.77, "magnetic_order": "none"}, "notes_on_the_results": {"on_the_method": {"known_error": "In our tests on 35 oxides of early transition metals to which it gave over 4 eV, HSE06's gap was always wider than the measured one, mostly an edge of absorption, by 1.0 eV on average."}}, "run_times": {"this_property": ["HSE06 single point with band energies, 2 runs (28 atoms, 18 k-points): 17 s (bands at 1 k-point) and 22 s (bands at 2 k-points) on 16 vCPUs (AMD EPYC).", "HSE06+SOC single point with band energies (28 atoms, 18 k-points, bands at 1 k-point): 79 s on 32 vCPUs (AMD EPYC).", "Together these used 53 vCPU-minutes."]}}